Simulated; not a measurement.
{"formula": "Ni2VGa", "space_group": "I4/mmm", "property": "magnetic ground state among collinear orders", "method": {"name": "r²SCAN", "program": "dft", "known_error": "On metals of V to Ni other than oxides and halides in our tests, it told rightly whether a magnet has a net moment or is an antiferromagnet in 82 of 96, made strong magnets' net moments 14% too large on average, and gave moments to 13 of 22 that have no magnetic order. Its competing phases and elements may have used any of our builds. Put on one zero, their energies agreed within 0.13 meV per atom in nine of ten, but about one magnetic run in fifty ended in another state."}, "notes": ["The moments are spins alone, and a site's is that within a sphere whose radius is about 0.4 of its atom's shortest bond.", "Plain r²SCAN's moments in the antiferromagnetic metals that we tested were about right where the measured ones are large, but 1 to 2 μB too high where those are about 2 μB or less. Plain r²SCAN also gives moments, small or large, to many metals that have no magnetic order."], "caution": "Some of these results are doubtful; see the notes after them.", "structure": {"cell": {"a": 3.912, "c": 6.235}, "sites": [["Ni", "4d", 0, 0.5, 0.25], ["V", "2a", 0, 0, 0], ["Ga", "2b", 0, 0, 0.5]], "relaxed_in": "r²SCAN", "starting_structure": "a guess, made by putting other elements into another crystal's structure, and relaxing or resizing it with learned potentials"}, "values": {"magnetic_order": "antiferromagnetic", "kind_of_order_is_decided_in_this_method": false, "net_moment_μB_per_formula_unit": 0.0, "site_moments_μB": {"V": [1.07, -1.07]}, "list_of_orders": [{"order": "the ground state's order (spins opposed in none of the V–V pairs at 3.91 Å and all at 4.17 Å)", "energy_meV_per_magnetic_atom": -48}, {"order": "spins opposed in all of the V–V pairs at 3.91 Å and half at 4.17 Å (0.2 μB on V)", "energy_meV_per_magnetic_atom": -8.0}, {"order": "parallel spins", "energy_meV_per_magnetic_atom": 0}]}, "ground_state": {"method": "r²SCAN", "program": "dft", "energy_above_hull_meV_per_atom": 10}, "notes_on_the_results": {"notes": ["By their coarse meshes of k-points, the list's energies can be several meV off.", "The magnetic order is undecided, since the lowest states are too close to rank with confidence. One of them has a net moment of 1.9 μB per formula unit, and the values are for another. Spins are parallel out to 3.91 Å, and opposed in all of the V–V pairs at 4.17 Å and in none at 5.53 Å. The spins form alternating (001) layers, 3.1 Å apart.", "This is the lowest state found from 18 collinear starts. The list's distances and energies, per V, are from rougher runs with fewer k-points, on one structure close to the final one. With the two compared states relaxed and with the full k-points, this state lies 2.7 meV per V below parallel spins."]}}